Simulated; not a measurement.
{"series": "The Σ21 (4-21)[11-2] symmetric tilt boundary in fluorite crystals", "what_changes": "the crystal", "about": "These values are gathered from the members' own records, and the series may have further members that aren't given here. A pair of members is compared in the methods that have both. The methods disagree on it if two put it in opposite orders, each by more than any stated margin, and it's otherwise too close to tell if one is within that margin. Signs are counted likewise. A percentage is null where the mean size is within the margin. Agreement between methods doesn't show that they're right.", "quantities": [{"quantity": "the boundary's energy, in J/m²", "methods_and_checks": ["DFT at 0 K in the DFT code, on the lowest form that a search with potentials found, but for any that was set aside. r²SCAN relaxed it, and PBEsol and RPBE are single points, scaled to their own bulk volumes. The boundary has the crystal's own composition. The parted faces keep the boundary's repeat, with no larger reconstruction, and may keep part of the boundary. A larger repeat or a further search may find a weaker cut. Our energies of conducting compounds' boundaries have no lab check, as we found no usable measurement."], "members": [{"member": "CoSi2", "note": "So one of another composition may be lower. The grains are distorted even in their middles (an atom's neighbours lie up to 0.20 Å from their places), so the two boundaries interact. ", "r²SCAN": 1.268, "PBEsol": 1.202, "RPBE": 1.027}, {"member": "NiSi2", "r²SCAN": 1.07, "PBEsol": 0.99, "RPBE": 0.891}], "agreement": {"margin": 0.02, "all methods": {"on_each_member's_sign": {"agree": 2, "disagree": 0}, "on_each_pair's_order": {"agree": 1, "disagree": 0}}, "PBEsol against r²SCAN": {"on_each_member's_sign": {"agree": 2, "disagree": 0}, "on_each_pair's_order": {"agree": 1, "disagree": 0}, "mean_difference": -0.073, "mean_absolute_difference_as_percent_of_the_mean_size": 6.2, "mean_absolute_difference_in_changes_between_members_as_percent_of_their_mean_size": 7.1}, "RPBE against r²SCAN": {"on_each_member's_sign": {"agree": 2, "disagree": 0}, "on_each_pair's_order": {"agree": 1, "disagree": 0}, "mean_difference": -0.21, "mean_absolute_difference_as_percent_of_the_mean_size": 18.0, "mean_absolute_difference_in_changes_between_members_as_percent_of_their_mean_size": 31.3}}}, {"quantity": "the work of separation, in J/m²", "methods_and_checks": ["DFT at 0 K in the DFT code, on the lowest form that a search with potentials found, but for any that was set aside. r²SCAN relaxed it, and PBEsol and RPBE are single points, scaled to their own bulk volumes. The boundary has the crystal's own composition. The parted faces keep the boundary's repeat, with no larger reconstruction, and may keep part of the boundary. A larger repeat or a further search may find a weaker cut. Our energies of conducting compounds' boundaries have no lab check, as we found no usable measurement."], "members": [{"member": "CoSi2", "note": "So one of another composition may be lower. The grains are distorted even in their middles (an atom's neighbours lie up to 0.20 Å from their places), so the two boundaries interact. ", "r²SCAN": 2.99, "PBEsol": 3.17, "RPBE": 2.4}, {"member": "NiSi2", "r²SCAN": 1.7, "PBEsol": 2.03, "RPBE": 1.27}], "agreement": {"margin": 0.04, "all methods": {"on_each_member's_sign": {"agree": 2, "disagree": 0}, "on_each_pair's_order": {"agree": 1, "disagree": 0}}, "PBEsol against r²SCAN": {"on_each_member's_sign": {"agree": 2, "disagree": 0}, "on_each_pair's_order": {"agree": 1, "disagree": 0}, "mean_difference": 0.255, "mean_absolute_difference_as_percent_of_the_mean_size": 10.9, "mean_absolute_difference_in_changes_between_members_as_percent_of_their_mean_size": 11.6}, "RPBE against r²SCAN": {"on_each_member's_sign": {"agree": 2, "disagree": 0}, "on_each_pair's_order": {"agree": 1, "disagree": 0}, "mean_difference": -0.51, "mean_absolute_difference_as_percent_of_the_mean_size": 21.7, "mean_absolute_difference_in_changes_between_members_as_percent_of_their_mean_size": 12.4}}}, {"quantity": "the excess volume, in Å³/Å²", "methods_and_checks": ["DFT at 0 K in the DFT code, on the lowest form that a search with potentials found, but for any that was set aside. r²SCAN relaxed it, and PBEsol and RPBE are single points, scaled to their own bulk volumes. The boundary has the crystal's own composition. The parted faces keep the boundary's repeat, with no larger reconstruction, and may keep part of the boundary. A larger repeat or a further search may find a weaker cut. Our energies of conducting compounds' boundaries have no lab check, as we found no usable measurement."], "members": [{"member": "CoSi2", "note": "So one of another composition may be lower. The grains are distorted even in their middles (an atom's neighbours lie up to 0.20 Å from their places), so the two boundaries interact. ", "r²SCAN": 0.23}, {"member": "NiSi2", "r²SCAN": 0.26}]}]}